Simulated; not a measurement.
{"formula": "Ni2Al9", "space_group": "P2_1/c", "property": "Bader charges", "method": {"name": "r²SCAN, with Bader's analysis of the density", "program": "our DFT code", "known_error": "In our tests on over 100 crystals, our DFT code's and VASP's mean charges of an element differed by 0.01 e in the median, and by about 0.3 e at most, in perchlorates, where our DFT code's match a calculation with all the electrons."}, "notes": ["Sites are numbered by element in the order of the structure's list, and are given only where an element's atoms differ by 0.05 e or more.", "A Bader charge is not an oxidation state: in a salt it's usually smaller, and in an alloy it also counts how the atoms share the space.", "Our own script averages the atoms' charges, and gives any maximum of the density on a bond between two like atoms of a non-metal or metalloid to those atoms.", "Electrons between the atoms, as in an electride, count as an atom's unless the density has a maximum there."], "structure": {"cell": {"a": 6.154, "b": 6.205, "c": 8.614, "beta": 96.62}, "sites": [["Ni", "4e", 0.2658, 0.1217, 0.8354], ["Al", "2a", 0, 0, 0], ["Al", "4e", 0.089, 0.7121, 0.2322], ["Al", "4e", 0.2076, 0.1109, 0.5443], ["Al", "4e", 0.3907, 0.7013, 0.4941], ["Al", "4e", 0.4035, 0.0264, 0.2667]], "relaxed_in": "r²SCAN", "starting_structure": "a guess, made by putting other elements into another crystal's structure, and relaxing or resizing it with learned potentials"}, "values": {"mean_charges_e": {"Ni": -4.32, "Al": 0.96}, "charges_of_unlike_sites_e": {"Al1": 1.21, "Al2": 1.07, "Al3": 0.83, "Al4": 0.81, "Al5": 1.0}, "mean_basin_volumes_Å3": {"Ni": 29.7, "Al": 11.6}}, "ground_state": {"method": "r²SCAN", "program": "our DFT code", "energy_above_hull_meV_per_atom": 10, "magnetic_order": "none"}, "run_times": {"this_property": ["Our DFT code, r²SCAN single point with Bader charges (22 atoms, 280 k-points): 43 s on 16 vCPUs (AMD EPYC)."]}}